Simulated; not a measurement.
{"formula": "RbPoS3", "space_group": "P-1", "property": "band gap", "method": {"name": "HSE06, without phonons or spin–orbit coupling, but for the values that name the coupling", "program": "dft", "known_error": "We have no test against measurement on compounds of Po or At, and in our tests on 56 of Tl, Pb or Bi, HSE06 without spin–orbit coupling missed the measured gap by 0.5 eV on average, and was usually too wide."}, "notes": ["The change that spin–orbit coupling makes to the gap is from HSE06 made self-consistent with it.", "In our tests on 16 gaps under 4 eV, HSE06 with the coupling was 0.2 eV narrower than measured on average, and it can be 1 eV narrower in an ionic crystal.", "Coordinates of k are in the reciprocal axes of the conventional cell.", "The remaining notes are on the crystal's structure and ground state.", "Nearly all the compounds of Po from which the hull is built are copies of like elements' compounds, so a missing competing phase is likelier than usual.", "The ground state's two gaps alone don't show whether spin–orbit coupling has inverted the bands."], "structure": {"cell": {"a": 6.201, "b": 6.845, "c": 8.633, "alpha": 90.58, "beta": 113.43, "gamma": 116.24}, "sites": [["Rb", "2i", 0.1749, 0.5287, 0.3593], ["Po", "2i", 0.3535, 0.1916, 0.8892], ["S", "2i", 0.1806, 0.9941, 0.5519], ["S", "2i", 0.2218, 0.8074, 0.0453], ["S", "2i", 0.4636, 0.5695, 0.793]], "relaxed_in": "r²SCAN+rVV10", "starting_structure": "a guess, made by putting other elements into another crystal's structure, with its cell estimated from like compounds, by learned potentials and a fit to DFT's volumes"}, "values": {"band_gap_eV": 1.6, "gap_type": "indirect", "valence_top_at": "zone-boundary point k = (0.5, 0, 0)", "conduction_bottom_at": "zone-boundary point k = (−0.5, 0.5, 0.5)", "least_direct_gap_eV": 1.67, "least_direct_gap_at": "zone-boundary point k = (−0.5, 0.5, 0.5)", "band_gap_with_spin_orbit_eV": 1.4, "least_direct_gap_with_spin_orbit_eV": 1.47}, "ground_state": {"method": "r²SCAN+rVV10", "program": "dft", "energy_above_hull_meV_per_atom": 0, "band_gap_eV": 0.97, "band_gap_with_spin_orbit_eV": 0.81, "magnetic_order": "none"}, "run_times": {"this_property": ["HSE06 single point with band energies (10 atoms, 60 k-points, bands at 6 k-points): 22 s on 32 vCPUs (Intel Xeon).", "HSE06 single point with band energies, 2 runs (10 atoms, bands at 6 k-points): 13 s (12 k-points) and 29 s (36 k-points) on 16 vCPUs (Intel Xeon).", "HSE06+SOC single point with band energies (10 atoms, 36 k-points, bands at 3 k-points): 34 min on 16 vCPUs (Intel Xeon).", "Together these used 9.5 vCPU-hours."]}}